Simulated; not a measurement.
{"formula": "WRh5Pt2", "space_group": "I4/mmm", "property": "orbital make-up of the electronic states", "method": {"name": "r²SCAN, with Löwdin's projections of the states", "program": "our DFT code", "known_error": "In our tests on 61 crystals, our DFT code and VASP agreed within 0.05 eV on a centre and 1 point on a share nine times in ten, but another choice of orbitals often changes a share by 10 to 60% of itself, and typically moves a centre by 0.1 eV, or by 0.3 for an early metal's d and 0.7 for a metal's p."}, "notes": ["Our DFT code projects the states on free atoms' orbitals, made orthogonal by Löwdin's method, and our own script averages over energy, so counts and shares are approximate.", "A shell's centre is the mean energy of the middle 80% of its filled states, over all its element's atoms, and its marks are the means around their 10% and 90% points. Its count includes its share of the bonds, so a formally empty shell has one too.", "Energies are from the Fermi level, and states are counted down to −12 eV, or −17 for W 5d. A shell may have gaps between its marks, so its centre is a mean and needn't be a level. Weight in a distant band can pull a mark far out, and the centre too.", "Densities of states are of both spins, and are converged to about 5%, except beside narrow peaks and in dips. Those at the Fermi level are averaged over about 0.1 eV, so beside a steep edge they take in its tail.", "The rest of the states lies in shells that aren't named, such as most elements' outer s, or in no orbital, as between the atoms. Most metals' empty p shells aren't projected on, so their neighbours' counts and shares take in part of that weight.", "These states are calculated without spin–orbit coupling, which would split Pt 5d and W 5d."], "values": {"filled_shells": {"W 5d": {"electrons_per_atom": 4.6, "centre_eV": -3.72, "lower_mark_eV": -5.9, "upper_mark_eV": -1.2}, "Rh 4d": {"electrons_per_atom": 8.2, "centre_eV": -3.15, "lower_mark_eV": -5.7, "upper_mark_eV": -0.8}, "Pt 5d": {"electrons_per_atom": 8.9, "centre_eV": -3.53, "lower_mark_eV": -5.9, "upper_mark_eV": -0.9}}, "states_at_the_fermi_level_per_eV_per_atom": 0.63, "mean_states_per_eV_per_atom_in_ranges_from_the_fermi_level": {"−1.5 to 0 eV": 1.11, "−0.3 to 0 eV": 0.8, "0 to 0.3 eV": 0.67, "0 to 1.5 eV": 0.83}, "shares_at_the_fermi_level_percent": {"Rh 4d": 65, "Pt 5d": 22, "W 5d": 4, "the rest": 9}, "states_at_the_fermi_level_per_eV_per_atom_of_its_element": {"W 5d": 0.21, "Rh 4d": 0.66, "Pt 5d": 0.55}}, "structure": {"cell": {"a": 3.848, "c": 15.469}, "sites": [["W", "2a", 0, 0, 0], ["Rh", "2b", 0, 0, 0.5], ["Rh", "8g", 0, 0.5, 0.1188], ["Pt", "4e", 0, 0, 0.2545]], "relaxed_in": "r²SCAN", "starting_structure": "a guess, made by putting other elements into another crystal's structure, and relaxing or resizing it with learned potentials"}, "ground_state": {"method": "r²SCAN", "program": "our DFT code", "energy_above_hull_meV_per_atom": 0, "magnetic_order": "none"}, "notes_on_the_results": {"notes": ["Within 1.5 eV of the Fermi level the density of states, per eV and atom and averaged over about 0.1 eV, is highest (1.40) at −1.30 eV. Within 1.5 eV of the Fermi level it is lowest (0.62) at +0.05 eV."]}, "run_times": {"this_property": ["Our DFT code, r²SCAN single point with density of states (8 atoms, 10×10×10 k-mesh, 18×18×18 k-mesh for the density of states): 29 s on 16 vCPUs (AMD EPYC)."]}}